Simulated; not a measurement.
{"material": "I-42d SiO₂(001) on P6₃mc AlN(10-10)", "family": "junctions of semiconductors and insulators", "design": {"substrate": "AlN", "film": "SiO2 I-42d", "fit": 1}, "method": "One abrupt interface between two stoichiometric slabs in vacuum, at 0 K, with the film strained to the substrate. Indices are on the axes of each space group's standard setting. Each crystal was relaxed beforehand in r²SCAN+rVV10 in VASP. The learned potential PET-MAD ranked its faces and endings, and with D3 chose the arrangement, and but for magnetic metals and some other magnets set the film's thinning and inner displacements and each slab's far face, which DFT holds as they are. r²SCAN+rVV10 in our DFT code (PAW, 480 eV, dipole correction) relaxed up to 6 Å on each side of the interface, and the same atoms of each slab alone, for up to three pairs of endings. The values are those of the pair with the highest work of separation less the cost of its two cuts, which is the potential's less what the bare slabs gain in DFT. Band edges are those of the unstrained bulk crystals in HSE06, plus any spin–orbit shift from r²SCAN in VASP, lined up by the atoms' potentials in each slab's middle, and followed to the interface along any field there.", "check_against_measurements": {"summary": "The valence offsets were compared with published measurements on 103 pairs, whatever face was measured, and the conduction offsets on 40, many of them derived from measured gaps. They were 0.91 and 0.93 eV off (root mean square). Half of the valence offsets were within 0.38 eV, but 19 missed by over 1 eV, and the worst by 3.9 eV. Sorted afterwards, those with a face that is said to be made neutral by a partly filled plane, or with a warning of a field, did no better than predicting no change, and those with a gap of over 6 eV were about 1.2 eV off. The work and the dipole are unchecked. About a fifth of the library was added after this comparison: most of its magnets, ordered alloys and semimetals, every crystal of over 24 atoms, and those with Pr, Nd or a noble gas.", "properties": {"valence offset": {"bar": "missed, with a mean error in a change of 0.92 eV, against a bar of 0.35 and 1.76 for predicting no change", "least_change_taken_as_resolved": "0.95 eV"}, "conduction offset": {"bar": "missed, with a mean error in a change of 0.70 eV, against a bar of 0.35 and 1.42 for predicting no change", "least_change_taken_as_resolved": "0.95 eV"}}}, "known_limit": "Our DFT code often warns that a k-mesh, which is shifted off Γ, lacks the crystal's symmetry. For 107 bulk crystals with that warning, the HSE06 gaps were within 0.1 eV of VASP's. Its effect on the slabs is untested.", "warnings": ["Nothing tests how far the two crystals would react in time, or whether this interface could be grown. Other faces, endings or oxygen contents can give very different values."], "caution": "Some of these results are doubtful; see the notes after them.", "substrate": {"formula": "AlN", "space_group": "P6_3mc", "lattice_lengths_A": [3.102, 3.102, 4.972], "face": "(10-10)", "cells_in_the_ending": 1, "outer_planes_before_relaxing": "AlN, AlN at 0.9 Å, AlN at 2.7 Å", "on_the_relaxed_bare_face": "each element's outermost atom lies at a depth of 0.0 Å for N and 0.2 Å for Al", "hse06_gap_eV": 5.64, "r2scan_rvv10_gap_without_spin_orbit_coupling_eV": 4.88, "spin_orbit_coupling_included": false, "bare_ionisation_energy_eV": 6.85, "bare_electron_affinity_eV": 1.21}, "film": {"formula": "SiO2", "space_group": "I-42d", "lattice_lengths_A": [4.886, 4.886, 7.298], "face": "(001)", "cells_in_the_ending": 1, "outer_planes_before_relaxing": "O, Si at 0.9 Å, O₂ at 1.8 Å, Si at 2.7 Å (the cut goes through a plane of O₂, and leaves it partly filled, with O)", "on_the_relaxed_bare_face": "each element's outermost atom lies at a depth of 0.0 Å for O and 0.9 Å for Si", "note": "The lattice lengths are the unstrained crystal's, and the bare levels the strained film's.", "hse06_gap_eV": 7.83, "r2scan_rvv10_gap_without_spin_orbit_coupling_eV": 6.53, "spin_orbit_coupling_included": false, "bare_ionisation_energy_eV": 9.92, "bare_electron_affinity_eV": 2.1}, "fit": "2 cells of SiO₂(001) on 3 of AlN(10-10), with [010] along [0001], in 46.3 Å² and 144 atoms; the film is strained by +1.8% and −4.8% in the plane and +0.8% along its normal", "values": {"valence_offset_eV": -1.05, "conduction_offset_eV": 1.13, "work_of_separation_J_per_m2": 1.87, "shortest_distance_across_A": 1.71, "interface_dipole_eV": 2.02, "alignment": "straddling (type I), with the lower conduction edge in AlN and the higher valence edge in AlN"}, "standard_errors": {}, "definitions": {"valence_offset_eV": "The film's valence edge less the substrate's.", "conduction_offset_eV": "The film's conduction edge less the substrate's.", "work_of_separation_J_per_m2": "The energy to part the interface into two relaxed slabs, with the film still strained.", "shortest_distance_across_A": "The shortest distance between an atom of the substrate and one of the film.", "interface_dipole_eV": "How far joining raises the film's levels against the substrate's, from where a common vacuum level puts them."}, "search": ["the learned potential PET-MAD, with D3's dispersion, relaxed 32 placings, and has a work of separation of 1.79 J/m² for this one", "AlN ends, before relaxing and in one cell of its face, in AlN, AlN at 0.9 Å, AlN at 2.7 Å", "SiO₂ ends, before relaxing and in one cell of its face, in O, Si at 0.9 Å, O₂ at 1.8 Å, Si at 2.7 Å (the cut goes through a plane of O₂, and leaves it partly filled, with O)"], "other_endings": [], "bonding": "shortest distance across 1.71 Å (Si–N, the film's atom first); contacts within 1.17 times their covalent radii and 0.7 Å of both atoms' shortest: Si–N 4.3 per nm² at 1.71–1.74 Å, O–Al 6.5 per nm² at 1.72–1.94 Å", "structure": {"cell_A": [[0.0, 4.972, 0.0], [-9.305, 0.0, 0.0], [0.0, 0.0, 50.4]], "symbols": "Al N Al N Al N Al N Al N Al N Al N Al N Al N Al N Al N Al N Al N Al N Al N Al N Al N Al N Al N Al N Al N Al N Al N Al N Al N Al N Al N Al N Al N Al N Al N Al N Al N Al N Al N Al N Al N Al N Al N Al N Al N Al N O Si O O Si O O Si O O Si O O Si O O Si O O Si O O Si O O Si O O Si O O Si O O Si O O Si O O Si O O Si O O Si O O Si O O Si O O Si O O Si O", "substrate_atoms": 84, "positions_from_the_learned_potential_A": [[-3.1, 4.84, 7.76], [-3.1, 3.09, 7.56], [-4.65, 2.5, 8.33], [-4.65, 0.6, 8.39], [-4.65, 4.95, 10.23], [-4.65, 3.06, 10.2], [-6.2, 2.49, 11.08], [-6.2, 0.59, 11.09], [-3.1, 4.96, 12.88], [-3.1, 3.07, 12.88], [-4.65, 2.48, 13.78], [-4.65, 0.58, 13.78], [-4.65, 4.96, 15.57], [-4.65, 3.07, 15.57], [-6.2, 2.48, 16.46], [-6.2, 0.58, 16.46], [-3.1, 4.96, 18.25], [-3.1, 3.07, 18.25], [-4.65, 2.48, 19.15], [-4.65, 0.58, 19.15], [-4.65, 4.97, 20.94], [-4.66, 3.07, 20.92], [-6.19, 2.48, 21.85], [-6.23, 0.58, 21.82], [-3.17, 4.97, 23.61], [-3.06, 3.11, 23.46], [-4.52, 2.44, 24.51], [-4.65, 0.64, 24.38], [-0.0, 4.84, 7.76], [-0.0, 3.09, 7.56], [-1.55, 2.5, 8.33], [-1.55, 0.6, 8.39], [-1.55, 4.95, 10.23], [-1.55, 3.06, 10.2], [-3.1, 2.49, 11.08], [-3.1, 0.59, 11.09], [-0.0, 4.96, 12.88], [-0.0, 3.07, 12.88], [-1.55, 2.48, 13.78], [-1.55, 0.58, 13.78], [-1.55, 4.96, 15.57], [-1.55, 3.07, 15.57], [-3.1, 2.48, 16.46], [-3.1, 0.58, 16.46], [-0.0, 4.96, 18.25], [-0.0, 3.07, 18.25], [-1.55, 2.48, 19.15], [-1.55, 0.58, 19.15], [-1.55, 4.96, 20.93], [-1.52, 3.07, 20.92], [-3.09, 2.47, 21.76], [-3.08, 0.59, 21.79], [-0.05, 4.96, 23.63], [-0.03, 3.07, 23.75], [-1.74, 2.53, 24.59], [-1.58, 0.59, 24.54], [-6.21, 4.84, 7.76], [-6.2, 3.09, 7.56], [-7.75, 2.5, 8.33], [-7.76, 0.6, 8.39], [-7.76, 4.95, 10.23], [-7.76, 3.06, 10.2], [-0.0, 2.49, 11.08], [-0.0, 0.59, 11.09], [-6.2, 4.96, 12.88], [-6.2, 3.07, 12.88], [-7.75, 2.48, 13.78], [-7.75, 0.58, 13.78], [-7.75, 4.96, 15.57], [-7.75, 3.07, 15.57], [-9.3, 2.48, 16.46], [-9.3, 0.58, 16.46], [-6.2, 4.96, 18.25], [-6.2, 3.07, 18.25], [-7.75, 2.48, 19.15], [-7.75, 0.58, 19.15], [-7.76, 4.96, 20.94], [-7.77, 3.06, 20.97], [-0.02, 2.49, 21.87], [-0.01, 0.58, 21.87], [-6.12, 0.0, 23.61], [-6.18, 3.08, 23.66], [-7.71, 2.5, 24.47], [-7.76, 0.59, 24.57], [-8.99, 2.64, 42.84], [-7.84, 3.09, 41.96], [-7.56, 4.61, 41.54], [-2.2, 2.14, 41.12], [-2.31, 0.67, 40.46], [-0.91, 0.09, 39.93], [-7.89, 0.85, 39.15], [-0.01, 0.35, 38.61], [-0.71, 1.5, 37.72], [-9.07, 3.97, 37.78], [-0.24, 2.76, 36.82], [-8.38, 2.19, 35.87], [-1.4, 3.34, 35.87], [-7.22, 2.76, 34.92], [-7.75, 4.01, 34.03], [-2.03, 1.52, 34.03], [-2.57, 0.28, 33.14], [-1.41, 4.67, 32.19], [-8.38, 0.85, 32.19], [-0.24, 0.28, 31.24], [-0.79, 1.53, 30.39], [-9.02, 4.01, 30.35], [-0.41, 2.81, 29.49], [-8.6, 2.28, 28.44], [-1.66, 3.35, 28.7], [-7.23, 2.42, 27.67], [-7.43, 3.33, 26.22], [-1.36, 2.26, 26.48], [-1.45, 0.6, 26.27], [-9.3, 0.01, 26.74], [-4.34, 2.64, 42.84], [-3.19, 3.09, 41.96], [-2.91, 4.61, 41.54], [-6.85, 2.14, 41.12], [-6.96, 0.67, 40.46], [-5.56, 0.09, 39.93], [-3.24, 0.85, 39.15], [-4.67, 0.35, 38.61], [-5.37, 1.5, 37.72], [-4.42, 3.97, 37.78], [-4.89, 2.76, 36.82], [-3.73, 2.19, 35.87], [-6.06, 3.34, 35.87], [-2.57, 2.76, 34.92], [-3.1, 4.01, 34.03], [-6.68, 1.52, 34.03], [-7.22, 0.28, 33.14], [-6.06, 4.67, 32.19], [-3.73, 0.85, 32.19], [-4.89, 0.28, 31.24], [-5.36, 1.51, 30.3], [-4.4, 4.01, 30.33], [-4.88, 2.77, 29.41], [-3.8, 2.38, 28.31], [-6.18, 3.22, 28.53], [-2.69, 3.15, 27.36], [-2.6, 4.81, 27.05], [-6.84, 0.95, 27.09], [-7.8, 0.02, 26.18], [-3.53, 2.84, 25.91]], "relaxed_positions_A": [[-3.1, 4.84, 7.76], [-3.1, 3.09, 7.56], [-4.65, 2.5, 8.33], [-4.65, 0.6, 8.39], [-4.65, 4.95, 10.23], [-4.65, 3.06, 10.2], [-6.2, 2.49, 11.08], [-6.2, 0.59, 11.09], [-3.1, 4.96, 12.88], [-3.1, 3.07, 12.88], [-4.65, 2.48, 13.78], [-4.65, 0.58, 13.78], [-4.65, 4.96, 15.57], [-4.65, 3.07, 15.57], [-6.2, 2.48, 16.46], [-6.2, 0.58, 16.46], [-3.1, 4.96, 18.25], [-3.1, 3.07, 18.25], [-4.65, 2.48, 19.15], [-4.65, 0.58, 19.15], [-4.64, 4.97, 20.95], [-4.64, 3.07, 20.94], [-6.17, 2.47, 21.87], [-6.22, 0.58, 21.83], [-3.16, 4.96, 23.62], [-3.05, 3.09, 23.58], [-4.55, 2.45, 24.62], [-4.62, 0.66, 24.37], [-0.0, 4.84, 7.76], [-0.0, 3.09, 7.56], [-1.55, 2.5, 8.33], [-1.55, 0.6, 8.39], [-1.55, 4.95, 10.23], [-1.55, 3.06, 10.2], [-3.1, 2.49, 11.08], [-3.1, 0.59, 11.09], [0.0, 4.96, 12.88], [0.0, 3.07, 12.88], [-1.55, 2.48, 13.78], [-1.55, 0.58, 13.78], [-1.55, 4.96, 15.57], [-1.55, 3.07, 15.57], [-3.1, 2.48, 16.46], [-3.1, 0.58, 16.46], [0.0, 4.96, 18.25], [0.0, 3.07, 18.25], [-1.55, 2.48, 19.15], [-1.55, 0.58, 19.15], [-1.54, 4.96, 20.93], [-1.52, 3.06, 20.94], [-3.09, 2.47, 21.82], [-3.07, 0.58, 21.8], [0.01, 4.94, 23.59], [0.04, 3.05, 23.69], [-1.58, 2.47, 24.43], [-1.52, 0.56, 24.46], [-6.21, 4.84, 7.76], [-6.2, 3.09, 7.56], [-7.75, 2.5, 8.33], [-7.76, 0.6, 8.39], [-7.76, 4.95, 10.23], [-7.76, 3.06, 10.2], [-0.0, 2.49, 11.08], [-0.0, 0.59, 11.09], [-6.2, 4.96, 12.88], [-6.2, 3.07, 12.88], [-7.75, 2.48, 13.78], [-7.75, 0.58, 13.78], [-7.75, 4.96, 15.57], [-7.75, 3.07, 15.57], [-9.3, 2.48, 16.46], [-9.3, 0.58, 16.46], [-6.2, 4.96, 18.25], [-6.2, 3.07, 18.25], [-7.75, 2.48, 19.15], [-7.75, 0.58, 19.15], [-7.73, 4.96, 20.93], [-7.73, 3.06, 20.96], [0.02, 2.47, 21.83], [0.02, 0.57, 21.84], [-6.09, 0.0, 23.64], [-6.16, 3.09, 23.67], [-7.67, 2.5, 24.49], [-7.75, 0.59, 24.57], [-9.2, 2.71, 42.83], [-8.06, 3.17, 41.96], [-7.77, 4.68, 41.53], [-2.41, 2.22, 41.12], [-2.52, 0.75, 40.45], [-1.12, 0.17, 39.92], [-8.11, 0.93, 39.14], [-0.23, 0.43, 38.6], [-0.93, 1.58, 37.71], [-9.28, 4.05, 37.77], [-0.45, 2.84, 36.82], [-8.6, 2.26, 35.86], [-1.62, 3.41, 35.87], [-7.43, 2.84, 34.91], [-7.97, 4.09, 34.03], [-2.24, 1.6, 34.02], [-2.78, 0.36, 33.14], [-1.62, 4.75, 32.18], [-8.6, 0.93, 32.19], [-0.45, 0.36, 31.24], [-0.99, 1.6, 30.35], [-9.25, 4.09, 30.33], [-0.56, 2.87, 29.44], [-8.66, 2.33, 28.48], [-1.7, 3.39, 28.49], [-7.31, 2.44, 27.69], [-7.57, 3.35, 26.23], [-1.74, 2.28, 26.27], [-1.57, 0.61, 26.2], [-9.4, 0.16, 26.73], [-4.55, 2.71, 42.83], [-3.41, 3.17, 41.96], [-3.12, 4.68, 41.53], [-7.06, 2.22, 41.12], [-7.18, 0.75, 40.45], [-5.77, 0.17, 39.92], [-3.45, 0.93, 39.14], [-4.88, 0.43, 38.6], [-5.58, 1.58, 37.71], [-4.63, 4.05, 37.77], [-5.11, 2.84, 36.82], [-3.95, 2.26, 35.86], [-6.27, 3.41, 35.87], [-2.78, 2.84, 34.91], [-3.31, 4.09, 34.03], [-6.89, 1.6, 34.02], [-7.43, 0.36, 33.14], [-6.27, 4.75, 32.18], [-3.94, 0.93, 32.19], [-5.11, 0.36, 31.24], [-5.61, 1.59, 30.32], [-4.58, 4.09, 30.34], [-5.0, 2.81, 29.45], [-3.79, 2.35, 28.54], [-6.23, 3.28, 28.48], [-2.96, 3.18, 27.34], [-2.75, 4.81, 26.9], [-6.92, 0.96, 27.13], [-7.88, 0.05, 26.2], [-4.18, 2.94, 26.22]], "largest_force_eV_per_A": 0.034}, "notes_on_the_results": {"warnings": ["SiO₂'s bare levels, and so the dipole, are those of its partly filled plane, and may be far from a real surface's. So may the line-up, where the crystals hardly bond.", "The joined cell has rearranged, moving an atom of O in SiO₂ by 2.5 Å, and another search could end elsewhere.", "Alone, the slab of SiO₂ has rearranged, moving an atom of O by 2.6 Å. Its bare levels are that slab's, and the work is measured against it."]}, "run_times": ["structure search with the learned potential PET-MAD and D3 (144 atoms): 315 s on 16 vCPUs (AMD EPYC).", "r²SCAN+rVV10 potentials and edges of a bulk crystal in our DFT code, 2 runs (4 to 6 atoms): 4 to 6 s each on 16 vCPUs (AMD EPYC).", "HSE06 band edges of a bulk crystal in our DFT code, 2 runs (4 to 6 atoms): 8 s each on 16 vCPUs (AMD EPYC, Intel Xeon).", "r²SCAN+rVV10 relaxation of a slab in our DFT code, 3 runs (60 to 144 atoms): 30 to 214 s each on 16 vCPUs (AMD EPYC).", "r²SCAN+rVV10 single point of a slab in our DFT code, 3 runs (60 to 144 atoms): 17 to 50 s each on 16 vCPUs (AMD EPYC)."]}